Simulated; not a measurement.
{"series": "Adsorption of SiH3(NMe2) on layered materials", "what_changes": "the material", "about": "These values are gathered from the members' own records, and the series may have further members that aren't given here. A pair of members is compared in the methods that have both. The methods disagree on it if two put it in opposite orders, each by more than any stated margin, and it's otherwise too close to tell if one is within that margin. Signs are counted likewise. A percentage is null where the mean size is within the margin. Agreement between methods doesn't show that they're right.", "quantities": [{"quantity": "adsorption energy, in eV", "methods_and_checks": ["Plane-wave PAW DFT, with one adsorbate in a periodic slab's cell. A learned potential proposed the poses, r²SCAN+rVV10 relaxed the best, and the other functionals took its lowest structure, which they relaxed again on metals and left as it was elsewhere, so another form may be lower in them. Each value is for the lowest structure found in which the adsorbate stays whole, counted from the clean slab and the free adsorbate, and is negative for binding. A member that reacted in every start, or in effect in its lowest structure, is missing. Reactions weren't searched for and no barrier was calculated, so a member with no remark on a lower product may be only metastable too. Members can also differ in their cell, as each one's coverage shows, and unlike surfaces in their slab's thickness and in how fully they're ended."], "members": [{"member": "a free sheet of graphene", "note": "0.8 per nm²; no bond to the surface; its class is unchecked against measurements", "r²SCAN+rVV10": -0.46, "rev-vdW-DF2": -0.45, "RPBE-D3": -0.42}, {"member": "graphite(0001)", "note": "0.8 per nm²; no bond to the surface; its class is unchecked against measurements", "r²SCAN+rVV10": -0.51, "rev-vdW-DF2": -0.48, "RPBE-D3": -0.46}, {"member": "a free monolayer of h-BN", "note": "0.7 per nm²; no bond to the surface; its class is unchecked against measurements", "r²SCAN+rVV10": -0.44, "rev-vdW-DF2": -0.42, "RPBE-D3": -0.41, "HSE06-D3": -0.47, "ωB97M-V": -0.52}, {"member": "a free monolayer of MoS₂", "note": "0.7 per nm²; no bond to the surface; its class is unchecked against measurements", "r²SCAN+rVV10": -0.45, "rev-vdW-DF2": -0.45, "RPBE-D3": -0.5, "HSE06-D3": -0.64, "ωB97M-V": -0.55}, {"member": "a free monolayer of MoSe₂", "note": "0.7 per nm²; no bond to the surface; its class is unchecked against measurements", "r²SCAN+rVV10": -0.45, "rev-vdW-DF2": -0.42, "RPBE-D3": -0.51, "HSE06-D3": -0.65, "ωB97M-V": -0.55}, {"member": "a free monolayer of WS₂", "note": "0.7 per nm²; no bond to the surface; its class is unchecked against measurements", "r²SCAN+rVV10": -0.45, "rev-vdW-DF2": -0.44, "RPBE-D3": -0.51, "HSE06-D3": -0.66, "ωB97M-V": -0.55}, {"member": "a free monolayer of WSe₂", "note": "0.7 per nm²; no bond to the surface; its class is unchecked against measurements", "r²SCAN+rVV10": -0.44, "rev-vdW-DF2": -0.42, "RPBE-D3": -0.52, "HSE06-D3": -0.68, "ωB97M-V": -0.55}], "agreement": {"margin": 0.05, "all methods": {"on_each_member's_sign": {"agree": 7, "disagree": 0}, "on_each_pair's_order": {"agree": 0, "disagree": 1, "too_close_to_tell": 20}}, "rev-vdW-DF2 against r²SCAN+rVV10": {"on_each_member's_sign": {"agree": 7, "disagree": 0}, "on_each_pair's_order": {"agree": 3, "disagree": 0, "too_close_to_tell": 18}, "mean_difference": 0.0171, "mean_absolute_difference_as_percent_of_the_mean_size": 3.8, "mean_absolute_difference_in_changes_between_members_as_percent_of_their_mean_size": null}, "RPBE-D3 against r²SCAN+rVV10": {"on_each_member's_sign": {"agree": 7, "disagree": 0}, "on_each_pair's_order": {"agree": 0, "disagree": 1, "too_close_to_tell": 20}, "mean_difference": -0.0186, "mean_absolute_difference_as_percent_of_the_mean_size": 11.6, "mean_absolute_difference_in_changes_between_members_as_percent_of_their_mean_size": null}, "HSE06-D3 against r²SCAN+rVV10": {"on_each_member's_sign": {"agree": 5, "disagree": 0}, "on_each_pair's_order": {"agree": 0, "disagree": 0, "too_close_to_tell": 10}, "mean_difference": -0.174, "mean_absolute_difference_as_percent_of_the_mean_size": 39.0, "mean_absolute_difference_in_changes_between_members_as_percent_of_their_mean_size": null}, "ωB97M-V against r²SCAN+rVV10": {"on_each_member's_sign": {"agree": 5, "disagree": 0}, "on_each_pair's_order": {"agree": 0, "disagree": 0, "too_close_to_tell": 10}, "mean_difference": -0.098, "mean_absolute_difference_as_percent_of_the_mean_size": 22.0, "mean_absolute_difference_in_changes_between_members_as_percent_of_their_mean_size": null}}}]}